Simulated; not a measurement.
{"formula": "Ce4NiOS6", "space_group": "P6_3mc", "property": "a calculation that gave no result", "of": {"calculation": "relaxation and ground state"}, "method": {"name": "r²SCAN", "program": "dft"}, "structure": {"cell": {"a": 9.114, "c": 6.896}, "sites": [["Ce", "2b", "1/3", "2/3", 0], ["Ce", "6c", 0.1924, 0.8076, 0.4583], ["Ni", "2a", 0, 0, 0.1278], ["O", "2b", "1/3", "2/3", 0.3477], ["S", "6c", 0.1339, 0.8661, 0.0678], ["S", "6c", 0.4691, 0.5309, 0.7389]], "relaxed_in": null, "starting_structure": "a guess, made by putting other elements into another crystal's structure, and relaxing or resizing it with learned potentials"}, "notes_on_the_results": {"notes": ["It was stopped before it finished."]}, "run_times": {"relaxation_and_ground_state": ["The learned potential PET-OMat, first guess at the structure, which DFT may not use (24 atoms): 8 s on 4 vCPUs (AMD EPYC).", "r²SCAN single point (24 atoms, 36 k-points, spin-polarised): 28 min on 4 vCPUs (Intel Xeon).", "r²SCAN single point, 63 runs (24 atoms, spin-polarised): from 4.9 min to 2.0 h (both of those: 150 k-points, light settings) on 16 vCPUs, summing to 38 h.", "r²SCAN single point, 6 runs (spin-polarised, light settings): from 20 min to 58 min (both of those: 24 atoms, 150 k-points) on 32 vCPUs (Intel Xeon), summing to 3.8 h.", "r²SCAN relaxation, 2 runs (24 atoms, spin-polarised, 8 steps): 18 min (96 k-points) and 28 min (252 k-points) on 16 vCPUs (Intel Xeon).", "r²SCAN single point, with its SCF unconverged, 13 runs (spin-polarised, light settings): from 8.8 min to 45 min (both of those: 24 atoms, 150 k-points) on 16 vCPUs, summing to 4.3 h.", "r²SCAN single point (24 atoms, 150 k-points, light settings): 56 s on 4 vCPUs (Intel Xeon).", "r²SCAN single point, 15 runs (24 atoms, 150 k-points, spin-polarised, light settings): 3.1 to 15 min each on 16 vCPUs, summing to 1.8 h.", "r²SCAN relaxation, with its SCF unconverged (48 atoms, 24 k-points, spin-polarised): 10 min on 16 vCPUs (Intel Xeon).", "r²SCAN relaxation, with its SCF unconverged (48 atoms, 24 k-points, spin-polarised): 93 min on 32 vCPUs (Intel Xeon).", "Together these used 893 vCPU-hours."]}}